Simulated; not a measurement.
{"series": "The size of Ru on a site of Ga in crystals with a gap, at the charge -1", "what_changes": "the host", "about": "These values are gathered from the members' own records, and the series may have further members that aren't given here. A pair of members is compared in the methods that have both. The methods disagree on it if two put it in opposite orders, each by more than any stated margin, and it's otherwise too close to tell if one is within that margin. Signs are counted likewise. A percentage is null where the mean size is within the margin. Agreement between methods doesn't show that they're right.", "quantities": [{"quantity": "the relaxation volume with the Fermi level tied to the valence band's edge, in Å³", "methods_and_checks": ["Plane-wave PAW DFT, from supercells' stresses, with each method on its own lattice. Against measurements, and as a share of their mean size, HSE06 missed the volumes of 12 dopants in Si, Ge, GaAs and diamond by 20% on average, the pressure shifts of 16 levels in Si, Ge, GaAs and InP by 19%, and the traceless dipoles of 6 defects in Si and diamond by 26%, with every clear sign right. Most of those levels' shifts are largely the band's own. No other host was checked, and so no oxide or nitride."], "members": [{"member": "wurtzite GaN", "HSE06": 7.2, "DD-r²SCAN": 7.4, "r²SCAN": 6.9}, {"member": "zinc-blende GaAs", "HSE06": -1.8, "DD-r²SCAN": -1.2, "r²SCAN": -1.3}, {"member": "zinc-blende GaP", "HSE06": -3.6, "DD-r²SCAN": -3.2, "r²SCAN": -3.6}], "agreement": {"margin": 0.7, "all methods": {"on_each_member's_sign": {"agree": 3, "disagree": 0}, "on_each_pair's_order": {"agree": 3, "disagree": 0}}, "DD-r²SCAN against HSE06": {"on_each_member's_sign": {"agree": 3, "disagree": 0}, "on_each_pair's_order": {"agree": 3, "disagree": 0}, "mean_difference": 0.4, "mean_absolute_difference_as_percent_of_the_mean_size": 9.5, "mean_absolute_difference_in_changes_between_members_as_percent_of_their_mean_size": 3.7}, "r²SCAN against HSE06": {"on_each_member's_sign": {"agree": 3, "disagree": 0}, "on_each_pair's_order": {"agree": 3, "disagree": 0}, "mean_difference": 0.0667, "mean_absolute_difference_as_percent_of_the_mean_size": 6.3, "mean_absolute_difference_in_changes_between_members_as_percent_of_their_mean_size": 7.4}}}]}